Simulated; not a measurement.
{"reaction": "IrF6 + BCl3 → IrClF5 + BCl2F", "what": "Exchange of ligands in the gas: F on Ir changes places with Cl on the B of BCl3.", "about": "One reaction of two uncharged molecules in the gas. The first is a precursor for atomic layer or chemical vapour deposition, a fragment of one or the product of its earlier exchanges, and the other a co-reactant, etchant, by-product or radical that it may meet. Such reactions run where doses overlap, and are only analogues of those on a surface. The reaction was listed by rule, so the same pair may react faster in another way, and its molecules may never have been made. Each is taken as a monomer, though some, such as BH3 and many of Al's, dimerise. Formulas show which atoms are joined, and no multiple bonds.", "method": {"program": "PySCF 2.15.1, in Gaussian basis sets with density fitting. Elements beyond Kr have scalar-relativistic core potentials, and lighter ones no relativity.", "search": "The learned potential OrbMol-v2 searched each molecule's shapes, conformers and spins. It sought the path from random guesses with the bonds half made, and by drawing the free molecules together, and followed each saddle down on both sides. Isomers of one complex are taken to interconvert freely.", "structures": "The lowest few forms of each molecule and the lowest path's saddles were relaxed in ωB97X-D3(BJ), in def2-TZVP with def2-SVP on C and H. So were that path's intermediates, and the reactants' complex and the deepest one where the potential binds them by over 34 kJ/mol, in one whole spin. That functional also gave the harmonic vibrations (by finite differences), the dipoles, the Mayer bond orders and the Hirshfeld charges, whose free atoms are spherical, spin-restricted Hartree–Fock ones.", "energies": "Single points on those structures in def2-TZVPD, with no counterpoise correction. ωB97M-V is the main method, and each molecule has the spin that is lowest in it. Open shells are unrestricted, and so is a singlet saddle, pair's complex or molecule with a partly filled d shell, where ωB97X-D3(BJ) finds that lower. Those states were tested for stability only in that functional, from which the others start. The d⁰ molecules of Cr, Ru and Os were tested too, unless a doubt says otherwise, but are taken as open shells only where all four functionals prefer that by 8 kJ/mol or more, since exact exchange favours it. Other singlet molecules are restricted and untested. r²SCAN has no exact exchange, and usually puts barriers too low. Spin–orbit coupling is left out, but for the levels of free O, OH and halogen atoms, which are from separate first-order PBE0 runs in our DFT code.", "CCSD(T)": "On restricted Hartree–Fock orbitals with a frozen core, in def2-TZVPP, plus MP2's change on going to def2-QZVPP. It isn't extrapolated to a complete basis. Transition metals' outer s and p shells, and the d shells of Ga to Br and In to I, are correlated in these valence bases with no counterpoise correction, which overbinds their saddles and complexes (by up to 26 kJ/mol, or 39%, in a few tests in MP2).", "thermal_terms": "Ideal gases at 1 bar, of rigid rotors with unscaled harmonic vibrations, each in one conformer. The entropy of modes under about 100 cm⁻¹ is damped by Grimme's formula. All the methods share these terms.", "rates": "Transition-state theory from the free reactants over each saddle, with Eckart's tunnelling. That is in series with their meeting, as hard spheres 5 Å across, and with the products' parting, by detailed balance with such a meeting (or for a single product, with its falling apart at kT/h). They're forward rates, in the limit of high pressure, with any complex in a steady state. An error of 10 kJ/mol changes one eightfold at 300 °C. The shared entropies' error can be tenfold too, and isn't in the spread."}, "known_errors": ["Against measurements on small molecules, ωB97M-V missed three of our five marks. Its reaction enthalpies are off by 7 kJ/mol on average (8%) in 27 cases with no transition metal, which passed, and by 20 (24%) in 14 with one, which missed. Its 16 rates of abstraction are off threefold on average, which passed. Its 12 other rates are off twentyfold, and their changes between like cases by 106%, which missed. The worst are its only two of transition metals: Ti(NMe2)4 with NH3 is ten million times too slow, for no known reason, and Fe(CO)4 with H2, which changes spin, 20,000 times too fast. Its 20 activation energies are off by 7 kJ/mol (42%), which missed. In that order CCSD(T), which lacks that Ti case, is off by 6%, 16%, elevenfold, eightfold and 21%. Four more cases have no calculated rate. Nearly all the rates are of silanes and germanes, and none is of Mo, W, Ru, Rh or Ir, nor of an exchange between centres, a silylation, an addition to an oxo or a transfer of O.", "In 47 random cases with a rate, most of them small, a separate search from other random starts gave one over ten times higher in 1 (2%), by 300,000 times, and over ten times lower in 2.", "DFT refines only the potential's lowest saddle for a stage, unless that fails. "], "molecules": {"IrF6": {"spin": "quartet", "reacting_bonds": ["Ir–F 1.83 Å, order 0.96"], "charges_e": ["Ir +0.87"], "dipole_D": 0.0, "symmetry_number": 24}, "BCl3": {"spin": "singlet", "reacting_bonds": ["B–Cl 1.74 Å, order 1.33"], "charges_e": ["B +0.16"], "dipole_D": 0.0, "symmetry_number": 6}, "IrClF5": {"spin": "quartet", "reacting_bonds": ["Ir–Cl 2.19 Å, order 1.17"], "charges_e": ["Ir +0.78"], "dipole_D": 1.96, "symmetry_number": 4}, "BCl2F": {"spin": "singlet", "reacting_bonds": ["B–F 1.32 Å, order 1.27"], "charges_e": ["B +0.25"], "dipole_D": 0.28, "symmetry_number": 2}}, "reaction_enthalpy_at_298_K_kJ_mol": {"ωB97M-V": -91.1, "PW6B95-D3(BJ)": -101.2, "PBE0-D3(BJ)": -95.2, "r²SCAN-D4": -94.1, "CCSD(T)": -100.0, "range": "10.1 kJ/mol, 10% of their mean size", "signs": "agree"}, "of_which_zero_point_kJ_mol": 0.6, "reaction_entropy_at_298_K_J_mol_K": 24.8, "ωB97M-V_reaction_free_energy_at_1_bar_kJ_mol": {"100 °C": -100.3, "200 °C": -102.8, "300 °C": -105.1, "400 °C": -107.5}, "paths": [{"whole_spin": "quartet", "tries": 216, "path": "The lowest found. A lower one may exist.", "stages": [{"saddle_between": "the reactants' complex and an intermediate that of the reacting bonds has only the old Ir–F and the new B–F, by descents in DFT", "imaginary_mode_cm-1": "132i", "enthalpy_over_the_free_reactants_at_298_K_kJ_mol": {"ωB97M-V": 25.9, "PW6B95-D3(BJ)": 43.6, "PBE0-D3(BJ)": 62.6, "r²SCAN-D4": 85.8, "range": "59.9 kJ/mol, 110% of their mean size", "signs": "agree"}, "of_which_zero_point_kJ_mol": -1.2, "entropy_at_298_K_J_mol_K": -131.4, "parting": ["Ir–F 2.13 Å, order 0.24", "B–Cl 2.44 Å, order 0.35"], "forming": ["Ir–Cl 3.53 Å, order 0.03", "B–F 1.41 Å, order 0.86"], "other_bonds_between_the_two": ["F–Cl 2.41 Å, order 0.16"], "charge_on_the_first_reactants_atoms_e": -0.2, "spin_on_them": 2.12, "structure_Å": "Ir 0.00 0.00 0.00; F 0.62 -0.61 -1.95; F -0.58 1.70 -0.70; F -1.63 -0.70 -0.46; F -0.56 0.49 1.67; F 0.56 -1.66 0.65; F 1.68 0.68 0.23; Cl 2.12 1.37 -2.92; B 0.93 0.13 -3.11; Cl 0.64 -0.73 -4.59; Cl -1.14 1.41 -3.02"}, {"saddle_between": "an intermediate that of the reacting bonds has only the old Ir–F and the new B–F and the products' complex, by descents in DFT", "imaginary_mode_cm-1": "147i", "enthalpy_over_the_free_reactants_at_298_K_kJ_mol": {"ωB97M-V": 47.8, "PW6B95-D3(BJ)": 55.7, "PBE0-D3(BJ)": 83.4, "r²SCAN-D4": 106.7, "range": "58.9 kJ/mol, 80% of their mean size", "signs": "agree"}, "of_which_zero_point_kJ_mol": 1.6, "entropy_at_298_K_J_mol_K": -147.4, "parting": ["Ir–F 2.29 Å, order 0.20", "B–Cl 3.36 Å, order 0.00"], "forming": ["Ir–Cl 3.13 Å, order 0.24", "B–F 1.43 Å, order 0.92"], "other_bonds_between_the_two": ["F–B 1.55 Å, order 0.70"], "charge_on_the_first_reactants_atoms_e": 0.02, "spin_on_them": 1.97, "structure_Å": "Ir 0.00 0.00 0.00; F 0.42 -0.97 -2.04; F 0.08 -1.80 0.27; F 1.92 -0.01 -0.68; F -1.78 0.03 0.47; F 0.10 1.81 -0.18; F 0.37 0.25 1.78; Cl 1.43 1.25 -3.04; B 1.69 -0.34 -2.18; Cl -1.27 1.17 -2.61; Cl 2.99 -1.37 -2.77"}], "lowest_complexes_found": [{"what": "the products' complex", "enthalpy_over_the_free_reactants_at_298_K_kJ_mol": {"ωB97M-V": -119.6, "PW6B95-D3(BJ)": -115.7, "PBE0-D3(BJ)": -101.0, "r²SCAN-D4": -77.2, "range": "42.4 kJ/mol, 41% of their mean size", "signs": "agree"}, "entropy_at_298_K_J_mol_K": -137.0, "parting": ["Ir–F 3.48 Å, order 0.00", "B–Cl 3.29 Å, order 0.00"], "forming": ["Ir–Cl 2.31 Å, order 0.74", "B–F 1.33 Å, order 1.26"], "other_bonds_between_the_two": ["F–B 1.50 Å, order 0.71"], "charge_on_the_first_reactants_atoms_e": -0.2, "spin_on_them": 1.98}, {"what": "the reactants' complex", "enthalpy_over_the_free_reactants_at_298_K_kJ_mol": {"ωB97M-V": 9.2, "PW6B95-D3(BJ)": 16.6, "PBE0-D3(BJ)": 35.5, "r²SCAN-D4": 61.4, "range": "52.2 kJ/mol, 170% of their mean size", "signs": "agree"}, "entropy_at_298_K_J_mol_K": -132.3, "parting": ["Ir–F 2.13 Å, order 0.25", "B–Cl 1.88 Å, order 0.92"], "forming": ["Ir–Cl 3.78 Å, order 0.00", "B–F 1.42 Å, order 0.85"], "charge_on_the_first_reactants_atoms_e": -0.31, "spin_on_them": 2.01}, {"what": "an intermediate that of the reacting bonds has only the old Ir–F and the new B–F", "enthalpy_over_the_free_reactants_at_298_K_kJ_mol": {"ωB97M-V": 8.0, "PW6B95-D3(BJ)": 26.6, "PBE0-D3(BJ)": 48.7, "r²SCAN-D4": 83.0, "range": "75.0 kJ/mol, 180% of their mean size", "signs": "agree"}, "entropy_at_298_K_J_mol_K": -123.7, "parting": ["Ir–F 2.04 Å, order 0.39", "B–Cl 3.74 Å, order 0.00"], "forming": ["Ir–Cl 4.45 Å, order 0.00", "B–F 1.53 Å, order 0.73"], "other_bonds_between_the_two": ["F–B 1.54 Å, order 0.72"], "charge_on_the_first_reactants_atoms_e": 0.05, "spin_on_them": 2.0}]}], "rates": {"°C": [100, 200, 300, 400], "log10_rate_constant_cm3_per_molecule_and_s": {"ωB97M-V": [-20.9, -19.4, -18.3, -17.6], "PW6B95-D3(BJ)": [-22.0, -20.2, -19.1, -18.2], "PBE0-D3(BJ)": [-25.9, -23.3, -21.6, -20.4], "r²SCAN-D4": [-29.1, -25.9, -23.7, -22.2], "range": [8.2, 6.5, 5.4, 4.6]}, "ωB97M-V_log10_chance_per_collision": [-11.3, -9.8, -8.8, -8.1], "ωB97M-V_limited_at_300_°C_by": "a saddle", "ωB97M-V_tunnelling_factor_at_the_highest_saddle": [1.0, 1.0, 1.0, 1.0]}, "doubts": ["An open 5d shell has strong spin–orbit coupling, which is left out, and can move these energies by tens of kJ/mol."], "run_times": ["search over shapes, conformers and spins, with the learned potential OrbMol-v2, 4 runs (4 to 7 atoms): 11 to 34 s each on 4 vCPUs (AMD EPYC, Intel Xeon).", "ωB97X-D3(BJ) relaxations and vibrations, and single points in four functionals, in PySCF, 2 runs (7 atoms): 3,245 to 5,541 s each on 16 vCPUs (AMD EPYC).", "ωB97X-D3(BJ) relaxations and vibrations, and single points in four functionals, in PySCF, 2 runs (4 atoms): 60 to 66 s each on 4 vCPUs (AMD EPYC).", "search for a reaction's path, with the learned potential OrbMol-v2, 2 runs (11 atoms): 217 to 480 s each on 16 vCPUs (AMD EPYC, Intel Xeon).", "ωB97X-D3(BJ) saddle search and vibrations, and single points in four functionals, in PySCF, 2 runs (11 atoms): 6,005 to 8,485 s each on 16 vCPUs (AMD EPYC).", "ωB97X-D3(BJ) relaxation of a complex, its vibrations, and single points in four functionals, in PySCF, 3 runs (11 atoms): 2,305 to 4,510 s each on 16 vCPUs (AMD EPYC).", "CCSD(T) in a triple-zeta basis, and MP2 in that and a quadruple-zeta one, in PySCF, 2 runs (7 atoms): 3,029 to 5,488 s each on 16 vCPUs (AMD EPYC).", "CCSD(T) in a triple-zeta basis, and MP2 in that and a quadruple-zeta one, in PySCF, 2 runs (4 atoms): 59 to 63 s each on 4 vCPUs (AMD EPYC)."]}